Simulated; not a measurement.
{"material": "amorphous Si₆₀Y₂₃Mg₁₇ oxide", "family": "silicate, aluminate and oxynitride glasses", "design": {"Al": 0, "Mg": 17, "Sr": 0, "La": 0, "Y": 23, "Sc": 0, "Ta": 0, "Ti": 0, "nitrogen": 0}, "nominal_atomic_percent": {"Si": 22.1, "Y": 8.47, "Mg": 6.26, "O": 63.17}, "method": "One small cell of this glass, which a learned potential quenched from the melt. r²SCAN in the DFT code relaxed the atoms without spin, in a cell whose volume the potential had set, and HSE06 was run on the result. A gap lies between a cell's highest filled and lowest empty levels at Γ, so tail and defect states count. The formation energy is from the elements' crystals and O₂ and N₂ molecules, with no correction. The quench is many orders of magnitude faster than any real melt's, and the glass has no hydrogen or pores, so a deposited film may be denser or lighter. This composition may crystallise or unmix when it is really melted.", "check_against_measurements": "None of these values has been checked against measurements.", "atoms_in_the_cell": {"Mg": 5, "O": 51, "Si": 17, "Y": 8}, "shows_crystalline_order": false, "formation_energy_ev_per_atom": -3.169, "r2scan_gap_ev": 4.959, "hse06_gap_ev": 6.051, "relaxation": {"converged": true, "steps": 8, "energy_change_ev": -0.114, "largest_force_left_ev_per_angstrom": 0.054}, "structure_from_the_learned_potential": {"cubic_cell_side_angstrom": 10.342, "positions_angstrom": {"Mg": [[8.146, 6.05, 9.839], [3.035, 3.269, 4.281], [1.332, 1.858, 1.396], [1.292, 6.396, 9.384], [4.893, 8.975, 8.042]], "O": [[8.694, 3.856, 1.401], [10.011, 0.896, 8.466], [4.648, 7.318, 1.839], [4.983, 1.621, 0.519], [2.686, 2.715, 7.688], [3.105, 4.993, 3.078], [5.185, 4.125, 0.852], [7.708, 9.886, 4.126], [7.367, 0.459, 9.998], [8.46, 7.74, 8.78], [7.543, 1.235, 2.176], [5.726, 9.721, 1.717], [2.871, 3.114, 1.285], [3.054, 9.376, 1.261], [4.236, 0.475, 7.656], [1.131, 9.909, 4.42], [8.228, 6.026, 6.734], [3.866, 1.884, 5.562], [8.327, 9.169, 1.371], [1.351, 6.392, 7.328], [9.498, 1.408, 4.039], [7.918, 8.684, 6.299], [0.682, 0.131, 0.882], [4.868, 8.394, 9.895], [5.377, 9.421, 5.5], [4.751, 2.652, 3.077], [3.724, 6.001, 8.369], [1.074, 1.485, 5.944], [6.504, 5.161, 9.178], [5.321, 4.305, 5.05], [2.897, 8.13, 4.185], [7.851, 6.3, 1.521], [10.011, 5.425, 9.98], [5.294, 2.986, 7.724], [3.168, 8.372, 7.192], [9.029, 5.483, 3.659], [0.21, 7.454, 4.607], [0.166, 3.4, 7.584], [0.796, 4.359, 1.846], [0.874, 8.265, 2.33], [1.551, 4.011, 5.501], [3.783, 6.15, 5.904], [1.67, 1.928, 3.368], [6.09, 7.403, 7.518], [2.588, 5.686, 0.462], [6.711, 7.516, 4.193], [6.735, 4.332, 3.002], [0.977, 8.233, 10.047], [0.267, 2.817, 10.206], [7.0, 2.168, 4.535], [8.363, 3.032, 8.893]], "Si": [[8.089, 4.971, 2.453], [2.937, 6.759, 7.138], [0.711, 1.16, 4.385], [10.086, 4.176, 0.625], [5.976, 3.315, 3.986], [1.426, 2.917, 6.684], [2.387, 4.684, 1.685], [7.937, 1.112, 3.73], [6.812, 8.877, 5.096], [4.108, 2.012, 7.187], [1.339, 8.347, 3.91], [1.474, 9.073, 0.994], [7.713, 7.444, 7.358], [7.153, 10.316, 1.178], [9.817, 2.441, 8.742], [4.572, 8.769, 1.091], [4.494, 2.803, 1.436]], "Y": [[3.33, 9.967, 5.671], [9.378, 9.612, 9.676], [10.198, 5.594, 5.744], [4.797, 6.08, 10.259], [4.547, 6.547, 3.912], [5.583, 5.198, 7.103], [6.432, 2.777, 9.627], [8.69, 7.739, 3.033]]}}, "structure_relaxed_by_dft": {"cubic_cell_side_angstrom": 10.342, "positions_angstrom": {"Mg": [[8.153, 6.016, 9.788], [3.03, 3.273, 4.279], [1.356, 1.849, 1.386], [1.324, 6.398, 9.413], [4.845, 8.951, 8.098]], "O": [[8.718, 3.847, 1.407], [9.955, 0.919, 8.475], [4.66, 7.315, 1.884], [4.964, 1.587, 0.509], [2.652, 2.686, 7.692], [3.103, 4.981, 3.099], [5.233, 4.092, 0.838], [7.721, 9.877, 4.115], [7.375, 0.481, 9.997], [8.409, 7.762, 8.793], [7.548, 1.226, 2.169], [5.748, 9.697, 1.723], [2.896, 3.108, 1.286], [3.058, 9.358, 1.293], [4.246, 0.464, 7.623], [1.145, 9.917, 4.383], [8.268, 6.086, 6.742], [3.821, 1.901, 5.563], [8.33, 9.167, 1.348], [1.353, 6.401, 7.335], [9.492, 1.419, 4.022], [7.891, 8.749, 6.334], [0.688, 0.124, 0.899], [4.853, 8.366, 9.931], [5.365, 9.399, 5.397], [4.767, 2.65, 3.063], [3.728, 6.053, 8.391], [1.058, 1.473, 5.937], [6.488, 5.169, 9.149], [5.32, 4.312, 5.033], [2.875, 8.107, 4.201], [7.852, 6.276, 1.497], [10.034, 5.434, 9.997], [5.256, 2.99, 7.716], [3.154, 8.387, 7.175], [9.05, 5.489, 3.647], [0.172, 7.491, 4.617], [0.137, 3.388, 7.557], [0.808, 4.348, 1.859], [0.865, 8.249, 2.327], [1.536, 4.003, 5.503], [3.764, 6.132, 5.914], [1.662, 1.933, 3.366], [6.069, 7.414, 7.474], [2.603, 5.685, 0.485], [6.77, 7.502, 4.212], [6.764, 4.322, 2.997], [0.997, 8.232, 10.053], [0.303, 2.816, 10.208], [6.991, 2.155, 4.537], [8.396, 3.132, 8.987]], "Si": [[8.115, 4.964, 2.442], [2.937, 6.776, 7.142], [0.703, 1.155, 4.381], [10.102, 4.17, 0.625], [5.982, 3.313, 3.978], [1.41, 2.903, 6.675], [2.394, 4.671, 1.693], [7.933, 1.103, 3.728], [6.823, 8.877, 5.09], [4.082, 2.007, 7.18], [1.326, 8.35, 3.901], [1.482, 9.069, 0.998], [7.689, 7.481, 7.358], [7.154, 10.313, 1.166], [9.803, 2.465, 8.754], [4.577, 8.754, 1.124], [4.515, 2.78, 1.421]], "Y": [[3.346, 9.968, 5.646], [9.38, 9.612, 9.668], [10.207, 5.624, 5.756], [4.814, 6.076, 10.291], [4.552, 6.534, 3.931], [5.558, 5.21, 7.122], [6.418, 2.774, 9.604], [8.691, 7.727, 2.993]]}}, "run_times": ["a learned potential's quench at 7 K/ps in LAMMPS, 4 melts to a run, 4 runs (399 to 402 atoms): 3,793 to 4,166 s each on 4 vCPUs (AMD EPYC).", "a learned potential's quench of 6 small cells in LAMMPS (79 atoms): 273 s on 4 vCPUs (AMD EPYC).", "r²SCAN relaxation, 6 runs (79 to 81 atoms): 23 to 92 s each on 16 vCPUs (AMD EPYC).", "r²SCAN single point, 6 runs (79 to 81 atoms): 5 to 11 s each on 16 vCPUs (AMD EPYC).", "HSE06 single point, 6 runs (79 to 81 atoms): 16 to 30 s each on 16 vCPUs (AMD EPYC)."]}